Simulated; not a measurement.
{"formula": "La4SiSb2", "space_group": "I-42d", "property": "a calculation that gave no result", "of": {"calculation": "magnetocrystalline anisotropy", "settings": {"functional": "r2SCAN", "self-consistent": false}}, "method": {"name": "magnetocrystalline anisotropy, for the crystal as relaxed in r²SCAN+rVV10", "program": "dft"}, "caution": "The crystal's structure or ground state is in some doubt; see the notes after the results.", "structure": {"cell": {"a": 9.505, "c": 9.678}, "sites": [["La", "16e", 0.069, 0.1913, 0.2966], ["Si", "4a", 0, 0, 0], ["Sb", "8d", 0.3842, 0.25, 0.125]], "relaxed_in": "r²SCAN+rVV10", "starting_structure": "a guess, made by putting other elements into another crystal's structure, and relaxing or resizing it with learned potentials"}, "ground_state": {"method": "r²SCAN+rVV10", "program": "dft", "energy_above_hull_meV_per_atom": 7, "magnetic_order": "ferromagnetic", "kind_of_order_is_decided_in_this_method": false}, "notes_on_the_results": {"notes": ["The anisotropy is not settled, since the spins' response to spin–orbit coupling could not be solved.", "The remaining notes are on the crystal's structure and ground state.", "The magnetic order is undecided, since the lowest states are too close to rank with confidence. DFT often gives a metal weak moments that the real one lacks, so this one's may not be real."]}, "run_times": {"this_calculation": ["r²SCAN single point with force-theorem magnetic anisotropy, stopped by an error (14 atoms, 5×5×5 k-mesh, spin-polarised): 2.2 min on 16 vCPUs (AMD EPYC)."]}}